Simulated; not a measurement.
{"formula": "YMg5Ir", "space_group": "Cmcm", "property": "Bader charges", "method": {"name": "r²SCAN, with Bader's analysis of the density", "program": "our DFT code", "known_error": "In our tests on over 100 crystals, our DFT code's and VASP's mean charges of an element differed by 0.01 e in the median, and by about 0.3 e at most, in perchlorates, where our DFT code's match a calculation with all the electrons."}, "notes": ["Sites are numbered by element in the order of the structure's list, and are given only where an element's atoms differ by 0.05 e or more.", "A Bader charge is not an oxidation state: in a salt it's usually smaller, and in an alloy it also counts how the atoms share the space.", "Our own script averages the atoms' charges, and gives any maximum of the density on a bond between two like atoms of a non-metal or metalloid to those atoms.", "Electrons between the atoms, as in an electride, count as an atom's unless the density has a maximum there.", "The values leave out spin–orbit coupling."], "values": {"mean_charges_e": {"Y": 1.55, "Mg": 0.58, "Ir": -4.46}, "charges_of_unlike_sites_e": {"Mg1": -0.6, "Mg2": 0.59, "Mg3": 1.16}, "mean_basin_volumes_Å3": {"Y": 17.8, "Mg": 16.6, "Ir": 51.3}}, "structure": {"cell": {"a": 4.268, "b": 10.018, "c": 14.235}, "sites": [["Y", "4c", 0, 0.112, 0.25], ["Mg", "4a", 0, 0, 0], ["Mg", "8f", 0, 0.2963, 0.5755], ["Mg", "8f", 0, 0.3967, 0.1439], ["Ir", "4c", 0, 0.813, 0.25]], "relaxed_in": "r²SCAN", "starting_structure": "a guess, made by putting other elements into another crystal's structure, and relaxing or resizing it with learned potentials"}, "ground_state": {"method": "r²SCAN", "program": "our DFT code", "energy_above_hull_meV_per_atom": 3, "magnetic_order": "none"}, "run_times": {"this_property": ["Our DFT code, r²SCAN single point with Bader charges (14 atoms, 324 k-points): 19 s on 16 vCPUs (AMD EPYC)."]}}